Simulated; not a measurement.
{"formula": "PbGa4S7", "space_group": "Pc", "property": "orbital make-up of the electronic states", "method": {"name": "r²SCAN, with Löwdin's projections of the states", "program": "our DFT code", "known_error": "In our tests on 61 crystals, our DFT code and VASP agreed within 0.05 eV on a centre and 1 point on a share nine times in ten, but another choice of orbitals often changes a share by 10 to 60% of itself, and typically moves a centre by 0.1 eV, or by 0.3 for an early metal's d and 0.7 for a metal's p."}, "notes": ["Our DFT code projects the states on free atoms' orbitals, made orthogonal by Löwdin's method, and our own script averages over energy, so counts and shares are approximate.", "A shell's centre is the mean energy of the middle 80% of its filled states, over all its element's atoms, and its marks are the means around their 10% and 90% points. Its count includes its share of the bonds, so a formally empty shell has one too.", "Energies are from the valence-band top, and states are counted down to −17 eV. A shell may have gaps between its marks, so its centre is a mean and needn't be a level. Weight in a distant band can pull a mark far out, and the centre too.", "The shares of the highest filled and the lowest empty state are means over any states that are degenerate with them. Those within 0.3 eV can differ, since a flatter band nearby can outweigh that state.", "The rest of the states lies in shells that aren't named, such as most elements' outer s, or in no orbital, as between the atoms.", "These states are calculated without spin–orbit coupling, which would split Pb 6p.", "The remaining notes are on the crystal's structure and ground state.", "The gap in r²SCAN is typically 20 to 30% too narrow, by our tests.", "With spin–orbit coupling a gap in r²SCAN is usually too narrow, so it needn't be nearer the real one than the gap without."], "values": {"filled_shells": {"Pb 6s": {"electrons_per_atom": 1.9, "centre_eV": -6.57, "lower_mark_eV": -7.9, "upper_mark_eV": -1.6}, "Pb 6p": {"electrons_per_atom": 1.4, "centre_eV": null, "lower_mark_eV": null, "upper_mark_eV": -0.6}, "Ga 4s": {"electrons_per_atom": 1.0, "centre_eV": -7.2, "lower_mark_eV": -13.2, "upper_mark_eV": -3.9}, "Ga 4p": {"electrons_per_atom": 1.7, "centre_eV": null, "lower_mark_eV": null, "upper_mark_eV": -1.6}, "S 3p": {"electrons_per_atom": 4.6, "centre_eV": -2.09, "lower_mark_eV": -5.3, "upper_mark_eV": -0.4}}, "shares_within_0.3_eV_of_the_valence_band_top_percent": {"S 3p": 93, "Pb 6p": 2, "Pb 6s": 2, "Ga 4p": 1, "the rest": 2}, "shares_within_0.3_eV_of_the_conduction_band_bottom_percent": {"Ga 4s": 32, "S 3p": 21, "Pb 6p": 15, "Ga 4p": 13, "the rest": 19}, "shares_of_the_highest_filled_state_percent": {"S 3p": 96, "Pb 6s": 1, "Ga 4p": 1, "the rest": 2}, "shares_of_the_lowest_empty_state_percent": {"Ga 4s": 43, "S 3p": 21, "Ga 4p": 12, "Pb 6p": 3, "the rest": 21}}, "structure": {"cell": {"a": 7.33, "b": 6.406, "c": 12.494, "beta": 105.63}, "sites": [["Pb", "2a", 0, 0.1055, 0], ["Ga", "2a", 0.1672, 0.4384, 0.8065], ["Ga", "2a", 0.4182, 0.0762, 0.3125], ["Ga", "2a", 0.5339, 0.2586, 0.0445], ["Ga", "2a", 0.6702, 0.4259, 0.8049], ["S", "2a", 0.1312, 0.2263, 0.2479], ["S", "2a", 0.2542, 0.4286, 0.9964], ["S", "2a", 0.383, 0.2558, 0.7332], ["S", "2a", 0.548, 0.0759, 0.4957], ["S", "2a", 0.6421, 0.2391, 0.238], ["S", "2a", 0.7656, 0.4436, 0.995], ["S", "2a", 0.899, 0.2412, 0.758]], "relaxed_in": "r²SCAN", "starting_structure": "a guess, made by putting other elements into another crystal's structure, and relaxing or resizing it with learned potentials"}, "ground_state": {"method": "r²SCAN", "program": "our DFT code", "energy_above_hull_meV_per_atom": 0, "magnetic_order": "none"}, "notes_on_the_results": {"notes": ["Part of Pb 6p lies far down, among the s bands, which pull its lower mark down to −10.1 eV, and can pull its centre too, which comes out at −2.47 eV, so neither is given as a value.", "Part of Ga 4p lies far down, among the s bands, which pull its lower mark down to −12.7 eV, and can pull its centre too, which comes out at −5.80 eV, so neither is given as a value."]}, "run_times": {"this_property": ["Our DFT code, r²SCAN single point with density of states (24 atoms, 48 k-points, 360-point k-mesh for the density of states): 2.0 min on 16 vCPUs (Intel Xeon)."]}}